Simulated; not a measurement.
{"material": "I4/mmm HfH₂(101) on P4₁2₁2 TeO₂(101)", "family": "metals on semiconductors and insulators", "design": {"substrate": "TeO2", "film": "HfH2", "fit": 1}, "method": "One abrupt interface between two stoichiometric slabs in vacuum, at 0 K, with the film strained to the substrate. Indices are on the axes of each space group's standard setting. Each crystal was relaxed beforehand in r²SCAN+rVV10 in VASP. The learned potential PET-MAD ranked its faces and endings, and with D3 chose the arrangement, and but for magnetic metals and some other magnets set the film's thinning and inner displacements and each slab's far face, which DFT holds as they are. r²SCAN+rVV10 in our DFT code (PAW, 480 eV, dipole correction) relaxed up to 6 Å on each side of the interface, and the same atoms of each slab alone, for up to three pairs of endings. The values are those of the pair with the highest work of separation less the cost of its two cuts, which is the potential's less what the bare slabs gain in DFT. Band edges are those of the unstrained bulk crystals in HSE06, plus any spin–orbit shift from r²SCAN in VASP, lined up by the atoms' potentials in each slab's middle, and followed to the interface along any field there.", "check_against_measurements": {"summary": "The barriers were compared with published measurements on 249 pairs, whatever face was measured and with a pair's two barriers related by its measured gap, and were 0.45 eV off for electrons and 0.53 for holes (root mean square), with the largest misses on wide gaps. Their differences between two substrates under one metal beat predicting none, though for electrons only narrowly without the gaps of over 5 eV, but those between two metals on one substrate didn't: they were 0.44 eV off against 0.38, though 70% of those measured at 0.2 eV or more had the right sign. The works were compared with those of 62 pairs, mostly from liquid drops on ceramics or glass and then raised by 28% (the median by which the solid metals' calculated surface energies exceed their liquids' measured surface tensions), and were 0.76 J/m² too high on average, most of all on nitrides, SiC and diamond, and their differences were worse than predicting none (1.04 against 0.54 J/m²). The dipole is unchecked. Where two metals' barriers were calculated to differ by 0.65 eV or more, the measured difference was typically a third of that, so a ranking of metals is the calculation's, and may not hold in real contacts. The 25 electron barriers that were calculated at 0.6 eV or less, with 1.5 eV or more for holes, were 0.5 eV too low on average. About a fifth of the library was added after this comparison: most of its magnets, ordered alloys and semimetals, every crystal of over 24 atoms, and those with Pr, Nd or a noble gas. Eleven electron barriers with those metals, seven of them Cr's, were then 0.77 eV off, or 0.43 without Cr on BN, which was 2.2 eV too low. Three more were stopped unfinished.", "properties": {"electron barrier": {"bar": "missed, with an error in a change of substrate of 0.63 eV, against a bar of 0.40 and 1.31 for predicting no change", "least_change_taken_as_resolved": "0.65 eV"}, "hole barrier": {"bar": "missed, with an error in a change of substrate of 0.80 eV, against a bar of 0.40 and 1.71 for predicting no change", "least_change_taken_as_resolved": "0.8 eV"}}, "failed": {"a barrier's change between two metals on one substrate": "an error of 0.44 eV, against a bar of 0.40 and 0.38 for predicting no change", "work of separation": "an error in a change of 1.04 J/m², against a bar of 0.45 and 0.54 for predicting no change"}}, "known_limit": "Against measurements of liquid metals on crystals with a gap, this method's works of separation did worse than predicting no change. They are those of ideal, clean faces, and can be many times the measured ones, above all on diamond, SiC and nitrides.", "warnings": ["Nothing tests how far the two crystals would react in time, or whether this interface could be grown. Other faces, endings or oxygen contents can give very different values."], "caution": "Some of these results are doubtful; see the notes after them.", "substrate": {"formula": "TeO2", "space_group": "P4_12_12", "lattice_lengths_A": [4.776, 4.776, 7.6], "face": "(101)", "cells_in_the_ending": 1, "outer_planes_before_relaxing": "TeO₂, TeO at 0.9 Å, O at 1.2 Å, TeO at 1.7 Å", "on_the_relaxed_bare_face": "each element's outermost atom lies at a depth of 0.0 Å for O and 0.1 Å for Te", "hse06_gap_eV": 4.13, "r2scan_rvv10_gap_without_spin_orbit_coupling_eV": 3.46, "spin_orbit_coupling_included": true, "bare_ionisation_energy_eV": 7.07, "bare_electron_affinity_eV": 2.95}, "film": {"formula": "HfH2", "space_group": "I4/mmm", "lattice_lengths_A": [3.45, 3.45, 4.309], "face": "(101)", "cells_in_the_ending": 1, "outer_planes_before_relaxing": "H, Hf at 0.7 Å, H at 1.3 Å, H at 2.7 Å", "on_the_relaxed_bare_face": "each element's outermost atom lies at a depth of 0.0 Å for H and 0.9 Å for Hf", "note": "The lattice lengths are the unstrained crystal's, and the bare levels the strained film's.", "bare_work_function_eV": 3.74}, "fit": "9 cells of HfH₂(101) on 2 of TeO₂(101), with [1-1-1] along [010], in 85.7 Å² and 228 atoms; the film is strained by +4.1% and −3.9% in the plane and +0.0% along its normal", "values": {"electron_barrier_eV": 1.06, "hole_barrier_eV": 3.07, "work_of_separation_J_per_m2": 3.7, "shortest_distance_across_A": 1.91, "interface_dipole_eV": -0.26}, "standard_errors": {}, "definitions": {"electron_barrier_eV": "The substrate's conduction edge less the Fermi level.", "hole_barrier_eV": "The Fermi level less the substrate's valence edge.", "work_of_separation_J_per_m2": "The energy to part the interface into two relaxed slabs, with the film still strained.", "shortest_distance_across_A": "The shortest distance between an atom of the substrate and one of the film.", "interface_dipole_eV": "How far joining raises the film's levels against the substrate's, from where a common vacuum level puts them."}, "search": ["the learned potential PET-MAD, with D3's dispersion, relaxed 32 placings, and has a work of separation of 2.80 J/m² for this one", "TeO₂ ends, before relaxing and in one cell of its face, in TeO₂, TeO at 0.9 Å, O at 1.2 Å, TeO at 1.7 Å", "HfH₂ ends, before relaxing and in one cell of its face, in H, Hf at 0.7 Å, H at 1.3 Å, H at 2.7 Å"], "other_endings": [], "bonding": "shortest distance across 1.91 Å (Hf–O, the film's atom first); contacts within 1.17 times their covalent radii and 0.7 Å of both atoms' shortest: Hf–O 19.8 per nm² at 1.91–2.23 Å, Hf–Te 2.3 per nm² at 2.80–2.89 Å", "structure": {"cell_A": [[-9.552, 0.0, 0.0], [-4.776, -8.976, 0.0], [0.0, 0.0, 44.8]], "symbols": "Te O O O Te O O Te O O O Te Te O O O Te O O Te O O O Te Te O O O Te O O Te O O O Te Te O O O Te O O Te O O O Te Te O O O Te O O Te O O O Te Te O O O Te O O Te O O O Te Te O O O Te O O Te O O O Te Te O O O Te O O Te O O O Te Te O O O Te O O Te O O O Te Te O O O Te O O Te O O O Te H Hf H H Hf H H Hf H H Hf H H Hf H H Hf H H Hf H H Hf H H Hf H H Hf H H Hf H H Hf H H Hf H H Hf H H Hf H H Hf H H Hf H H Hf H H Hf H H Hf H H Hf H H Hf H H Hf H H Hf H H Hf H H Hf H H Hf H H Hf H H Hf H H Hf H H Hf H H Hf H H Hf H H Hf H H Hf H H Hf H", "substrate_atoms": 120, "positions_from_the_learned_potential_A": [[-4.82, -1.51, 7.28], [-8.83, -3.56, 7.42], [-5.68, -8.74, 7.18], [-5.52, -6.0, 7.68], [-6.88, -7.28, 8.01], [-6.18, -2.27, 8.36], [-8.52, -0.83, 8.76], [-9.38, -4.58, 8.9], [-7.99, -5.85, 9.16], [-7.93, -3.4, 10.05], [-6.44, -7.93, 9.74], [-7.28, -1.66, 10.04], [-4.87, -7.58, 11.19], [-8.89, -1.23, 11.35], [-5.42, -5.79, 11.4], [-5.92, -3.18, 11.91], [-7.05, -4.69, 12.21], [-6.01, -8.47, 12.41], [-8.4, -7.12, 12.83], [-9.44, -1.92, 13.03], [-8.32, -3.41, 13.32], [-7.82, -0.84, 13.84], [-6.51, -5.28, 13.91], [-7.27, -8.02, 14.05], [-4.88, -5.02, 15.24], [-8.9, -7.76, 15.38], [-5.43, -3.23, 15.44], [-5.93, -0.66, 15.96], [-7.05, -2.14, 16.25], [-6.01, -5.93, 16.46], [-8.4, -4.58, 16.87], [-9.44, -8.36, 17.08], [-8.32, -0.87, 17.37], [-7.82, -7.27, 17.89], [-6.51, -2.74, 17.95], [-7.27, -5.48, 18.09], [-4.88, -2.48, 19.28], [-8.9, -5.22, 19.42], [-5.43, -0.69, 19.49], [-5.93, -7.09, 20.01], [-7.05, -8.58, 20.3], [-6.01, -3.39, 20.5], [-8.4, -2.03, 20.92], [-9.44, -5.82, 21.12], [-8.23, -7.23, 21.45], [-7.89, -4.65, 22.03], [-6.49, -0.28, 21.97], [-7.21, -2.91, 22.1], [-0.13, -0.23, 23.58], [-8.57, -2.7, 24.02], [-5.57, -7.4, 23.77], [-5.63, -4.97, 24.57], [-7.16, -6.55, 24.34], [-4.01, -2.15, 23.52], [-7.91, -8.31, 24.42], [-10.05, -3.27, 25.0], [-8.96, -4.62, 26.12], [-10.06, -2.27, 26.72], [-7.09, -6.74, 26.31], [-6.77, -2.02, 26.3], [-9.59, -1.51, 7.28], [-4.05, -3.56, 7.42], [-10.46, -8.74, 7.18], [-10.3, -6.0, 7.68], [-11.65, -7.28, 8.01], [-1.4, -2.27, 8.36], [-3.74, -0.83, 8.76], [-4.61, -4.58, 8.9], [-3.21, -5.85, 9.16], [-3.16, -3.4, 10.05], [-11.22, -7.93, 9.74], [-2.5, -1.66, 10.04], [-9.64, -7.58, 11.19], [-4.12, -1.23, 11.35], [-10.2, -5.79, 11.4], [-10.7, -3.18, 11.91], [-11.83, -4.69, 12.21], [-10.78, -8.47, 12.41], [-13.17, -7.12, 12.83], [-4.67, -1.92, 13.03], [-3.54, -3.41, 13.32], [-3.04, -0.84, 13.84], [-11.28, -5.28, 13.91], [-12.05, -8.02, 14.05], [-9.66, -5.02, 15.24], [-13.67, -7.76, 15.38], [-10.21, -3.23, 15.44], [-1.16, -0.66, 15.96], [-2.28, -2.14, 16.25], [-10.78, -5.93, 16.46], [-3.62, -4.58, 16.87], [-4.67, -8.36, 17.08], [-3.54, -0.87, 17.37], [-12.6, -7.27, 17.89], [-1.73, -2.74, 17.95], [-12.05, -5.48, 18.09], [-9.66, -2.48, 19.28], [-4.12, -5.22, 19.42], [-0.66, -0.69, 19.49], [-10.71, -7.09, 20.01], [-11.83, -8.58, 20.3], [-10.78, -3.39, 20.5], [-3.62, -2.03, 20.92], [-4.65, -5.82, 21.13], [-13.04, -7.25, 21.48], [-3.16, -4.65, 22.02], [-1.75, -0.33, 22.01], [-2.49, -2.93, 22.13], [-4.38, -0.29, 23.13], [-12.26, -5.12, 24.71], [-5.73, -0.01, 24.51], [-9.96, -6.33, 23.84], [-11.31, -7.14, 24.78], [-1.4, -1.41, 24.31], [-13.85, -8.87, 25.45], [-4.24, -4.51, 25.63], [-4.07, -6.21, 26.87], [-2.3, -4.16, 27.46], [-10.54, -6.83, 26.71], [-3.62, -1.12, 26.61], [-4.13, -1.9, 37.62], [-2.53, -0.86, 36.83], [-5.71, -2.77, 36.15], [-2.43, -0.64, 34.81], [-5.59, -2.55, 34.08], [-3.99, -1.49, 33.41], [-5.52, -2.36, 32.06], [-3.94, -1.26, 31.4], [-2.31, -0.24, 30.76], [-3.92, -1.11, 29.44], [-5.58, -0.21, 28.37], [-5.38, -2.17, 28.59], [-10.5, -1.9, 37.62], [-8.9, -0.86, 36.83], [-2.52, -2.77, 36.15], [-8.8, -0.64, 34.81], [-2.41, -2.55, 34.08], [-0.8, -1.49, 33.41], [-2.32, -2.35, 32.06], [-10.23, -1.28, 31.37], [-8.67, -0.23, 30.61], [-0.62, -1.14, 29.24], [-2.3, -0.03, 28.81], [-2.19, -2.03, 28.66], [-7.31, -1.9, 37.62], [-5.72, -0.86, 36.83], [-8.89, -2.77, 36.15], [-5.61, -0.64, 34.81], [-8.78, -2.55, 34.08], [-7.17, -1.49, 33.41], [-8.68, -2.37, 32.06], [-7.1, -1.25, 31.37], [-5.52, -0.24, 30.55], [-7.08, -1.2, 29.33], [-8.89, -0.6, 27.24], [-8.62, -2.21, 28.6], [-5.72, -4.89, 37.62], [-4.13, -3.86, 36.83], [-7.3, -5.77, 36.15], [-4.02, -3.63, 34.81], [-7.19, -5.54, 34.08], [-5.58, -4.48, 33.41], [-7.1, -5.36, 32.05], [-5.49, -4.31, 31.42], [-3.89, -3.21, 30.76], [-5.43, -4.23, 29.43], [-7.0, -3.21, 28.86], [-6.87, -4.91, 27.89], [-12.09, -4.89, 37.62], [-10.49, -3.86, 36.83], [-4.11, -5.77, 36.15], [-10.39, -3.63, 34.81], [-4.0, -5.54, 34.08], [-2.39, -4.48, 33.41], [-3.91, -5.39, 32.04], [-2.3, -4.3, 31.44], [-10.25, -3.23, 30.67], [-11.78, -4.22, 29.57], [-3.74, -3.15, 28.75], [-3.92, -5.13, 28.97], [-8.9, -4.89, 37.62], [-7.31, -3.86, 36.83], [-10.48, -5.77, 36.15], [-7.21, -3.63, 34.81], [-10.37, -5.54, 34.08], [-8.76, -4.48, 33.41], [-10.29, -5.4, 32.04], [-8.7, -4.34, 31.38], [-7.09, -3.23, 30.84], [-8.6, -4.37, 29.22], [-10.26, -3.26, 28.61], [-10.13, -5.32, 28.69], [-7.31, -7.89, 37.62], [-5.72, -6.85, 36.83], [-8.89, -8.76, 36.15], [-5.61, -6.62, 34.81], [-8.78, -8.54, 34.08], [-7.17, -7.47, 33.41], [-8.72, -8.31, 32.03], [-7.13, -7.24, 31.34], [-5.5, -6.19, 30.56], [-7.15, -6.99, 29.18], [-8.64, -5.97, 27.36], [-8.71, -7.98, 28.3], [-13.68, -7.89, 37.62], [-12.08, -6.85, 36.83], [-5.71, -8.76, 36.15], [-11.98, -6.62, 34.81], [-5.59, -8.54, 34.08], [-3.99, -7.47, 33.41], [-5.53, -8.32, 32.03], [-3.93, -7.3, 31.29], [-11.89, -6.19, 30.58], [-3.9, -7.17, 29.27], [-5.46, -6.2, 28.48], [-5.56, -8.14, 27.91], [-10.5, -7.89, 37.62], [-8.9, -6.85, 36.83], [-12.07, -8.76, 36.15], [-8.8, -6.62, 34.81], [-11.96, -8.54, 34.08], [-10.35, -7.47, 33.41], [-11.9, -8.32, 32.02], [-10.33, -7.29, 31.29], [-8.73, -6.23, 30.63], [-10.56, -7.35, 29.27], [-11.91, -6.09, 28.21], [-12.1, -8.31, 27.95]], "relaxed_positions_A": [[-4.82, -1.51, 7.28], [-8.83, -3.56, 7.42], [-5.68, -8.74, 7.18], [-5.52, -6.0, 7.68], [-6.88, -7.28, 8.01], [-6.18, -2.27, 8.36], [-8.52, -0.83, 8.76], [-9.38, -4.58, 8.9], [-7.99, -5.85, 9.16], [-7.93, -3.4, 10.05], [-6.44, -7.93, 9.74], [-7.28, -1.66, 10.04], [-4.87, -7.58, 11.19], [-8.89, -1.23, 11.35], [-5.42, -5.79, 11.4], [-5.92, -3.18, 11.91], [-7.05, -4.69, 12.21], [-6.01, -8.47, 12.41], [-8.4, -7.12, 12.83], [-9.44, -1.92, 13.03], [-8.32, -3.41, 13.32], [-7.82, -0.84, 13.84], [-6.51, -5.28, 13.91], [-7.27, -8.02, 14.05], [-4.88, -5.02, 15.24], [-8.9, -7.76, 15.38], [-5.43, -3.23, 15.44], [-5.93, -0.66, 15.96], [-7.05, -2.14, 16.25], [-6.01, -5.93, 16.46], [-8.4, -4.58, 16.87], [-9.44, -8.36, 17.08], [-8.32, -0.87, 17.37], [-7.82, -7.27, 17.89], [-6.51, -2.74, 17.95], [-7.27, -5.48, 18.09], [-4.88, -2.48, 19.28], [-8.9, -5.22, 19.42], [-5.43, -0.69, 19.49], [-5.93, -7.09, 20.01], [-7.05, -8.58, 20.3], [-6.01, -3.39, 20.5], [-8.4, -2.03, 20.92], [-9.49, -5.8, 21.11], [-8.22, -7.17, 21.44], [-7.91, -4.61, 21.95], [-6.54, -0.31, 21.94], [-7.19, -2.9, 22.07], [-0.13, -0.18, 23.53], [-8.61, -2.91, 24.25], [-5.5, -7.3, 23.63], [-5.86, -4.85, 24.2], [-7.16, -6.43, 24.12], [-3.98, -2.1, 23.49], [-7.83, -8.3, 24.34], [-10.14, -3.1, 25.26], [-9.16, -4.27, 26.87], [-10.05, -1.98, 26.91], [-7.03, -6.5, 26.15], [-6.67, -1.91, 26.47], [-9.59, -1.51, 7.28], [-4.05, -3.56, 7.42], [-10.46, -8.74, 7.18], [-10.3, -6.0, 7.68], [-11.65, -7.28, 8.01], [-1.4, -2.27, 8.36], [-3.74, -0.83, 8.76], [-4.61, -4.58, 8.9], [-3.21, -5.85, 9.16], [-3.16, -3.4, 10.05], [-11.22, -7.93, 9.74], [-2.5, -1.66, 10.04], [-9.64, -7.58, 11.19], [-4.12, -1.23, 11.35], [-10.2, -5.79, 11.4], [-10.7, -3.18, 11.91], [-11.83, -4.69, 12.21], [-10.78, -8.47, 12.41], [-13.17, -7.12, 12.83], [-4.67, -1.92, 13.03], [-3.54, -3.41, 13.32], [-3.04, -0.84, 13.84], [-11.28, -5.28, 13.91], [-12.05, -8.02, 14.05], [-9.66, -5.02, 15.24], [-13.67, -7.76, 15.38], [-10.21, -3.23, 15.44], [-1.16, -0.66, 15.96], [-2.28, -2.14, 16.25], [-10.78, -5.93, 16.46], [-3.62, -4.58, 16.87], [-4.67, -8.36, 17.08], [-3.54, -0.87, 17.37], [-12.6, -7.27, 17.89], [-1.73, -2.74, 17.95], [-12.05, -5.48, 18.09], [-9.66, -2.48, 19.28], [-4.12, -5.22, 19.42], [-0.66, -0.69, 19.49], [-10.71, -7.09, 20.01], [-11.83, -8.58, 20.3], [-10.78, -3.39, 20.5], [-3.62, -2.03, 20.92], [-4.66, -5.84, 21.14], [-13.08, -7.31, 21.45], [-3.23, -4.65, 21.94], [-1.71, -0.29, 21.98], [-2.56, -2.92, 22.19], [-4.37, -0.21, 23.17], [-12.39, -5.09, 24.65], [-5.66, 0.03, 24.5], [-9.77, -6.22, 25.18], [-11.36, -6.97, 24.29], [-1.32, -1.44, 24.3], [-13.88, -8.84, 25.35], [-4.45, -4.44, 25.5], [-3.82, -7.16, 27.36], [-2.29, -4.41, 27.68], [-10.61, -7.4, 27.41], [-3.46, -1.13, 26.81], [-3.9, -1.77, 37.95], [-2.3, -0.74, 37.15], [-5.48, -2.65, 36.47], [-2.2, -0.51, 35.14], [-5.36, -2.42, 34.4], [-3.76, -1.36, 33.73], [-5.32, -2.28, 32.38], [-3.73, -1.19, 31.67], [-2.15, -0.13, 31.06], [-3.8, -1.13, 29.69], [-5.5, -0.12, 28.59], [-5.21, -2.26, 28.66], [-10.27, -1.77, 37.95], [-8.67, -0.74, 37.15], [-2.29, -2.65, 36.47], [-8.57, -0.51, 35.14], [-2.18, -2.42, 34.4], [-0.57, -1.36, 33.73], [-2.13, -2.27, 32.34], [-10.07, -1.18, 31.59], [-8.46, -0.15, 30.97], [-0.54, -0.96, 29.57], [-2.25, -0.03, 29.09], [-2.0, -2.23, 28.86], [-7.08, -1.77, 37.95], [-5.49, -0.74, 37.15], [-8.66, -2.65, 36.47], [-5.38, -0.51, 35.14], [-8.55, -2.42, 34.4], [-6.94, -1.36, 33.73], [-8.53, -2.28, 32.35], [-6.91, -1.21, 31.67], [-5.37, -0.18, 30.93], [-6.83, -1.25, 29.7], [-8.79, -0.33, 27.18], [-8.53, -2.24, 28.65], [-5.49, -4.77, 37.95], [-3.9, -3.73, 37.15], [-7.07, -5.64, 36.47], [-3.79, -3.5, 35.14], [-6.96, -5.42, 34.4], [-5.35, -4.35, 33.73], [-6.94, -5.24, 32.37], [-5.31, -4.21, 31.68], [-3.7, -3.14, 30.97], [-5.27, -4.12, 29.76], [-6.86, -3.15, 29.08], [-6.93, -4.94, 28.16], [-11.86, -4.77, 37.95], [-10.26, -3.73, 37.15], [-3.88, -5.64, 36.47], [-10.16, -3.5, 35.14], [-3.77, -5.42, 34.4], [-2.16, -4.35, 33.73], [-3.72, -5.28, 32.37], [-2.12, -4.23, 31.65], [-10.1, -3.14, 30.88], [-11.62, -4.25, 29.79], [-3.6, -3.3, 28.89], [-4.23, -5.22, 28.6], [-8.67, -4.77, 37.95], [-7.08, -3.73, 37.15], [-10.25, -5.64, 36.47], [-6.98, -3.5, 35.14], [-10.14, -5.42, 34.4], [-8.53, -4.35, 33.73], [-10.11, -5.3, 32.34], [-8.54, -4.22, 31.63], [-6.92, -3.16, 31.07], [-8.51, -4.19, 29.65], [-10.07, -3.48, 28.57], [-9.95, -5.5, 28.71], [-7.08, -7.76, 37.95], [-5.49, -6.72, 37.15], [-8.66, -8.63, 36.47], [-5.38, -6.49, 35.14], [-8.55, -8.41, 34.4], [-6.94, -7.34, 33.73], [-8.52, -8.24, 32.36], [-6.91, -7.13, 31.61], [-5.31, -6.1, 31.01], [-6.67, -7.1, 29.5], [-9.0, -6.25, 26.99], [-8.54, -7.79, 28.52], [-13.45, -7.76, 37.95], [-11.86, -6.72, 37.15], [-5.48, -8.63, 36.47], [-11.75, -6.49, 35.14], [-5.36, -8.41, 34.4], [-3.76, -7.34, 33.73], [-5.35, -8.26, 32.36], [-3.76, -7.21, 31.63], [-11.71, -6.15, 30.94], [-3.76, -7.1, 29.73], [-5.6, -6.33, 27.66], [-5.84, -8.34, 27.71], [-10.27, -7.76, 37.95], [-8.67, -6.72, 37.15], [-11.84, -8.63, 36.47], [-8.57, -6.49, 35.14], [-11.73, -8.41, 34.4], [-10.12, -7.34, 33.73], [-11.7, -8.26, 32.33], [-10.12, -7.22, 31.59], [-8.53, -6.14, 30.92], [-10.55, -7.4, 29.7], [-11.95, -6.32, 28.59], [-12.17, -8.68, 28.6]], "largest_force_eV_per_A": 0.054}, "notes_on_the_results": {"warnings": ["The joined cell has rearranged, moving an atom of O in TeO₂ by 3.1 Å and an atom of Hf in HfH₂ by 2.2 Å, and another search could end elsewhere.", "The crystals have begun to react or mix, and the values include that. These atoms have lost at least half of their shortest bonds to their own crystal, and are bonded to the other: 7 O of TeO₂ (from Te to Hf), 3 Te of TeO₂ (from O to Hf) and 2 Hf of HfH₂ (from H to O)."]}, "run_times": ["structure search with the learned potential PET-MAD and D3 (228 atoms): 944 s on 16 vCPUs (AMD EPYC).", "r²SCAN+rVV10 potentials and edges of a bulk crystal in our DFT code (12 atoms): 5 s on 16 vCPUs (AMD EPYC).", "HSE06 band edges of a bulk crystal in our DFT code (12 atoms): 10 s on 16 vCPUs (AMD EPYC).", "r²SCAN+rVV10 relaxation of a slab in our DFT code, 3 runs (108 to 228 atoms): 86 to 1,067 s each on 16 vCPUs (AMD EPYC).", "r²SCAN+rVV10 single point of a slab in our DFT code, 3 runs (108 to 228 atoms): 126 to 591 s each on 16 vCPUs (AMD EPYC)."]}